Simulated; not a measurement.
{"series": "On bare CoO(100), one Co atom takes 2 Cl and then 1 of a neutral base", "what_changes": "the ligand", "about": "These values are gathered from the members' own records, and the series may have further members that aren't given here. A pair of members is compared in the methods that have both. The methods disagree on it if two put it in opposite orders, each by more than any stated margin, and it's otherwise too close to tell if one is within that margin. Signs are counted likewise. A percentage is null where the mean size is within the margin. Agreement between methods doesn't show that they're right.", "quantities": [{"quantity": "the energy to take up the last ligand, in eV", "methods_and_checks": ["A model of a step in thermal atomic layer etching. Materials and reagents are varied systematically, so this pair needn't be a known or workable etch. Each value is the energy of its equation's right side less the left, so a large positive one is a very unfavourable step. What isn't in square brackets is a gas. Each gas is the one written molecule, though some would condense or form dimers, as those of Al and Ga do strongly. Plane-wave PAW DFT, with no zero-point terms. Learned potentials proposed the structures, r²SCAN+rVV10 converged them, and any other method is a single point on those. RPBE has no dispersion term, so can put a state that dispersion binds, as it does a large adsorbed molecule, far too high. This sort of step hasn't been checked against measurements on surfaces. With two or more ligands on the atom, one search alone can miss a far lower form. "], "members": [{"member": "CO", "note": "[Co with 2 Cl, 2 H] + CO → [Co with 2 Cl and 1 CO, 2 H]. In r²SCAN+rVV10 another spin of the surface lies within 0.3 eV, which the other methods didn't calculate and may prefer. With 2 Cl and 1 CO, the Co atom has moved 3.4 Å from its site, and is already partly removed. In the surface with 2 Cl and 1 CO on its Co atom and 2 H on its O atoms, the gap has all but closed in r²SCAN+rVV10, and the methods can differ much over that. By a learned potential, the surface with 2 Cl and 1 CO on its Co atom and 2 H on its O atoms is metastable by about 0.7 eV. HSE06-D3(BJ) and rev-vdW-DF2 are less sure here. Its own record lists a doubt.", "r²SCAN+rVV10": -0.92, "HSE06-D3(BJ)": 0.99, "rev-vdW-DF2": -1.42, "RPBE": -0.92}, {"member": "NH₃", "note": "[Co with 2 Cl, 2 H] + NH₃ → [Co with 2 Cl and 1 NH₃, 2 H]. With 2 Cl and 1 NH₃, a form with a ligand on a neighbouring atom may lie lower. With 2 Cl and 1 NH₃, the Co atom has moved 2.3 Å from its site, and is already partly removed. HSE06-D3(BJ) and rev-vdW-DF2 are less sure here. Its own record lists a doubt.", "r²SCAN+rVV10": -0.86, "HSE06-D3(BJ)": -0.77, "rev-vdW-DF2": -0.74, "RPBE": -0.25}, {"member": "PMe₃", "note": "[Co with 2 Cl, 2 H] + PMe₃ → [Co with 2 Cl and 1 PMe₃, 2 H]. PMe₃ is trimethylphosphine. HSE06-D3(BJ) and rev-vdW-DF2 are less sure here. Its own record lists a doubt.", "r²SCAN+rVV10": -1.46, "HSE06-D3(BJ)": -1.12, "rev-vdW-DF2": -1.53, "RPBE": -0.45}, {"member": "py", "note": "[Co with 2 Cl, 2 H] + pyridine → [Co with 2 Cl and 1 py, 2 H]. With 2 Cl and 1 py, the Co atom has moved 3.3 Å from its site, and is already partly removed. py is pyridine. HSE06-D3(BJ) and rev-vdW-DF2 are less sure here. Its own record lists a doubt.", "r²SCAN+rVV10": -1.34, "HSE06-D3(BJ)": -1.11, "rev-vdW-DF2": -1.2, "RPBE": -0.03}], "agreement": {"margin": 0.03, "all methods but RPBE": {"on_each_member's_sign": {"agree": 3, "disagree": 1}, "on_each_pair's_order": {"agree": 3, "disagree": 2, "too_close_to_tell": 1}}, "all methods": {"on_each_member's_sign": {"agree": 2, "disagree": 1, "too_close_to_tell": 1}, "on_each_pair's_order": {"agree": 1, "disagree": 4, "too_close_to_tell": 1}}, "HSE06-D3(BJ) against r²SCAN+rVV10": {"on_each_member's_sign": {"agree": 3, "disagree": 1}, "on_each_pair's_order": {"agree": 4, "disagree": 1, "too_close_to_tell": 1}, "mean_difference": 0.642, "mean_absolute_difference_as_percent_of_the_mean_size": 56.1, "mean_absolute_difference_in_changes_between_members_as_percent_of_their_mean_size": 250.9}, "rev-vdW-DF2 against r²SCAN+rVV10": {"on_each_member's_sign": {"agree": 4, "disagree": 0}, "on_each_pair's_order": {"agree": 5, "disagree": 1}, "mean_difference": -0.0775, "mean_absolute_difference_as_percent_of_the_mean_size": 18.1, "mean_absolute_difference_in_changes_between_members_as_percent_of_their_mean_size": 95.0}, "RPBE against r²SCAN+rVV10": {"on_each_member's_sign": {"agree": 3, "disagree": 0, "too_close_to_tell": 1}, "on_each_pair's_order": {"agree": 3, "disagree": 3}, "mean_difference": 0.733, "mean_absolute_difference_as_percent_of_the_mean_size": 64.0, "mean_absolute_difference_in_changes_between_members_as_percent_of_their_mean_size": 195.0}}}, {"quantity": "the energy for the atom to leave with its ligands, in eV", "methods_and_checks": ["A model of a step in thermal atomic layer etching. Materials and reagents are varied systematically, so this pair needn't be a known or workable etch. Each value is the energy of its equation's right side less the left, so a large positive one is a very unfavourable step. What isn't in square brackets is a gas. Each gas is the one written molecule, though some would condense or form dimers, as those of Al and Ga do strongly. Plane-wave PAW DFT, with no zero-point terms. Learned potentials proposed the structures, r²SCAN+rVV10 converged them, and any other method is a single point on those. RPBE has no dispersion term, so can put a state that dispersion binds, as it does a large adsorbed molecule, far too high. This sort of step hasn't been checked against measurements on surfaces. With two or more ligands on the atom, one search alone can miss a far lower form. "], "members": [{"member": "CO", "note": "[Co with 2 Cl and 1 CO, 2 H] → [vacancy, 2 H] + CoCl₂(CO). In r²SCAN+rVV10 another spin of the surface lies within 0.3 eV, which the other methods didn't calculate and may prefer. With 2 Cl and 1 CO, the Co atom has moved 3.4 Å from its site, and is already partly removed. In the surface with 2 Cl and 1 CO on its Co atom and 2 H on its O atoms, the gap has all but closed in r²SCAN+rVV10, and the methods can differ much over that. In r²SCAN+rVV10 another spin of CoCl₂(CO) lies within 0.3 eV, which the other methods didn't calculate and may prefer. By a learned potential, the surface with 2 Cl and 1 CO on its Co atom and 2 H on its O atoms is metastable by about 0.7 eV. HSE06-D3(BJ) and rev-vdW-DF2 are less sure here. Its own record lists a doubt.", "r²SCAN+rVV10": 3.46, "HSE06-D3(BJ)": 2.41, "rev-vdW-DF2": 3.11, "RPBE": 1.76}, {"member": "NH₃", "note": "[Co with 2 Cl and 1 NH₃, 2 H] → [vacancy, 2 H] + CoCl₂(NH₃). With 2 Cl and 1 NH₃, a form with a ligand on a neighbouring atom may lie lower. With 2 Cl and 1 NH₃, the Co atom has moved 2.3 Å from its site, and is already partly removed. HSE06-D3(BJ) and rev-vdW-DF2 are less sure here. Its own record lists a doubt.", "r²SCAN+rVV10": 2.96, "HSE06-D3(BJ)": 3.03, "rev-vdW-DF2": 2.49, "RPBE": 1.01}, {"member": "PMe₃", "note": "[Co with 2 Cl and 1 PMe₃, 2 H] → [vacancy, 2 H] + CoCl₂(PMe₃). In r²SCAN+rVV10 another spin of CoCl₂(PMe₃) lies within 0.3 eV, which the other methods didn't calculate and may prefer. HSE06-D3(BJ) and rev-vdW-DF2 are less sure here. Its own record lists a doubt.", "r²SCAN+rVV10": 3.24, "HSE06-D3(BJ)": 3.14, "rev-vdW-DF2": 2.96, "RPBE": 0.96}, {"member": "py", "note": "[Co with 2 Cl and 1 py, 2 H] → [vacancy, 2 H] + CoCl₂(py). With 2 Cl and 1 py, the Co atom has moved 3.3 Å from its site, and is already partly removed. HSE06-D3(BJ) and rev-vdW-DF2 are less sure here. Its own record lists a doubt.", "r²SCAN+rVV10": 3.25, "HSE06-D3(BJ)": 3.19, "rev-vdW-DF2": 2.76, "RPBE": 0.72}], "agreement": {"margin": 0.03, "all methods but RPBE": {"on_each_member's_sign": {"agree": 4, "disagree": 0}, "on_each_pair's_order": {"agree": 2, "disagree": 4}}, "all methods": {"on_each_member's_sign": {"agree": 4, "disagree": 0}, "on_each_pair's_order": {"agree": 0, "disagree": 6}}, "HSE06-D3(BJ) against r²SCAN+rVV10": {"on_each_member's_sign": {"agree": 4, "disagree": 0}, "on_each_pair's_order": {"agree": 2, "disagree": 3, "too_close_to_tell": 1}, "mean_difference": -0.285, "mean_absolute_difference_as_percent_of_the_mean_size": 9.9, "mean_absolute_difference_in_changes_between_members_as_percent_of_their_mean_size": 225.2}, "rev-vdW-DF2 against r²SCAN+rVV10": {"on_each_member's_sign": {"agree": 4, "disagree": 0}, "on_each_pair's_order": {"agree": 5, "disagree": 0, "too_close_to_tell": 1}, "mean_difference": -0.398, "mean_absolute_difference_as_percent_of_the_mean_size": 12.3, "mean_absolute_difference_in_changes_between_members_as_percent_of_their_mean_size": 49.7}, "RPBE against r²SCAN+rVV10": {"on_each_member's_sign": {"agree": 4, "disagree": 0}, "on_each_pair's_order": {"agree": 3, "disagree": 2, "too_close_to_tell": 1}, "mean_difference": -2.12, "mean_absolute_difference_as_percent_of_the_mean_size": 65.5, "mean_absolute_difference_in_changes_between_members_as_percent_of_their_mean_size": 186.8}}}, {"quantity": "the energy of the whole removal from this site, in eV", "methods_and_checks": ["A model of a step in thermal atomic layer etching. Materials and reagents are varied systematically, so this pair needn't be a known or workable etch. Each value is the energy of its equation's right side less the left, so a large positive one is a very unfavourable step. What isn't in square brackets is a gas. Each gas is the one written molecule, though some would condense or form dimers, as those of Al and Ga do strongly. Plane-wave PAW DFT, with no zero-point terms. Learned potentials proposed the structures, r²SCAN+rVV10 converged them, and any other method is a single point on those. RPBE has no dispersion term, so can put a state that dispersion binds, as it does a large adsorbed molecule, far too high. This sort of step hasn't been checked against measurements on surfaces. With two or more ligands on the atom, one search alone can miss a far lower form. "], "members": [{"member": "CO", "note": "[surface] + 2 HCl + CO → [vacancy, 2 H] + CoCl₂(CO). In r²SCAN+rVV10 another spin of CoCl₂(CO) lies within 0.3 eV, which the other methods didn't calculate and may prefer. The Co ion's spin changes, on which methods differ much. HSE06-D3(BJ) and rev-vdW-DF2 are less sure here. Its own record lists a doubt.", "r²SCAN+rVV10": -0.7, "HSE06-D3(BJ)": 0.21, "rev-vdW-DF2": -1.74, "RPBE": -1.49}, {"member": "NH₃", "note": "[surface] + 2 HCl + NH₃ → [vacancy, 2 H] + CoCl₂(NH₃). HSE06-D3(BJ) and rev-vdW-DF2 are less sure here. Its own record lists a doubt.", "r²SCAN+rVV10": -1.14, "HSE06-D3(BJ)": -0.92, "rev-vdW-DF2": -1.68, "RPBE": -1.57}, {"member": "PMe₃", "note": "[surface] + 2 HCl + PMe₃ → [vacancy, 2 H] + CoCl₂(PMe₃). In r²SCAN+rVV10 another spin of CoCl₂(PMe₃) lies within 0.3 eV, which the other methods didn't calculate and may prefer. HSE06-D3(BJ) and rev-vdW-DF2 are less sure here. Its own record lists a doubt.", "r²SCAN+rVV10": -1.46, "HSE06-D3(BJ)": -1.17, "rev-vdW-DF2": -2.01, "RPBE": -1.82}, {"member": "py", "note": "[surface] + 2 HCl + pyridine → [vacancy, 2 H] + CoCl₂(py). HSE06-D3(BJ) and rev-vdW-DF2 are less sure here. Its own record lists a doubt.", "r²SCAN+rVV10": -1.33, "HSE06-D3(BJ)": -1.1, "rev-vdW-DF2": -1.87, "RPBE": -1.65}], "agreement": {"margin": 0.03, "all methods but RPBE": {"on_each_member's_sign": {"agree": 3, "disagree": 1}, "on_each_pair's_order": {"agree": 5, "disagree": 1}}, "all methods": {"on_each_member's_sign": {"agree": 3, "disagree": 1}, "on_each_pair's_order": {"agree": 5, "disagree": 1}}, "HSE06-D3(BJ) against r²SCAN+rVV10": {"on_each_member's_sign": {"agree": 3, "disagree": 1}, "on_each_pair's_order": {"agree": 6, "disagree": 0}, "mean_difference": 0.412, "mean_absolute_difference_as_percent_of_the_mean_size": 35.6, "mean_absolute_difference_in_changes_between_members_as_percent_of_their_mean_size": 86.2}, "rev-vdW-DF2 against r²SCAN+rVV10": {"on_each_member's_sign": {"agree": 4, "disagree": 0}, "on_each_pair's_order": {"agree": 5, "disagree": 1}, "mean_difference": -0.667, "mean_absolute_difference_as_percent_of_the_mean_size": 57.7, "mean_absolute_difference_in_changes_between_members_as_percent_of_their_mean_size": 61.1}, "RPBE against r²SCAN+rVV10": {"on_each_member's_sign": {"agree": 4, "disagree": 0}, "on_each_pair's_order": {"agree": 6, "disagree": 0}, "mean_difference": -0.475, "mean_absolute_difference_as_percent_of_the_mean_size": 41.0, "mean_absolute_difference_in_changes_between_members_as_percent_of_their_mean_size": 59.9}}}, {"quantity": "the energy of the whole removal from the bulk crystal, in eV", "methods_and_checks": ["A model of a step in thermal atomic layer etching. Materials and reagents are varied systematically, so this pair needn't be a known or workable etch. Each value is the energy of its equation's right side less the left, so a large positive one is a very unfavourable step. What isn't in square brackets is a gas. Each gas is the one written molecule, though some would condense or form dimers, as those of Al and Ga do strongly. Plane-wave PAW DFT, with no zero-point terms. Learned potentials proposed the structures, r²SCAN+rVV10 converged them, and any other method is a single point on those. RPBE has no dispersion term, so can put a state that dispersion binds, as it does a large adsorbed molecule, far too high. This sort of step hasn't been checked against measurements on surfaces. With two or more ligands on the atom, one search alone can miss a far lower form. "], "members": [{"member": "CO", "note": "[Co's share of the crystal] + 2 HCl + CO → CoCl₂(CO) + H₂O. In r²SCAN+rVV10 another spin of CoCl₂(CO) lies within 0.3 eV, which the other methods didn't calculate and may prefer. The Co ion's spin changes, on which methods differ much. Its own record lists a doubt.", "r²SCAN+rVV10": -0.03, "HSE06-D3(BJ)": 0.5, "rev-vdW-DF2": -0.74, "RPBE": -1.3}, {"member": "NH₃", "note": "[Co's share of the crystal] + 2 HCl + NH₃ → CoCl₂(NH₃) + H₂O. Its own record lists a doubt.", "r²SCAN+rVV10": -0.48, "HSE06-D3(BJ)": -0.63, "rev-vdW-DF2": -0.68, "RPBE": -1.38}, {"member": "PMe₃", "note": "[Co's share of the crystal] + 2 HCl + PMe₃ → CoCl₂(PMe₃) + H₂O. In r²SCAN+rVV10 another spin of CoCl₂(PMe₃) lies within 0.3 eV, which the other methods didn't calculate and may prefer. Its own record lists a doubt.", "r²SCAN+rVV10": -0.8, "HSE06-D3(BJ)": -0.87, "rev-vdW-DF2": -1.01, "RPBE": -1.62}, {"member": "py", "note": "[Co's share of the crystal] + 2 HCl + pyridine → CoCl₂(py) + H₂O. Its own record lists a doubt.", "r²SCAN+rVV10": -0.67, "HSE06-D3(BJ)": -0.8, "rev-vdW-DF2": -0.87, "RPBE": -1.45}], "agreement": {"margin": 0.03, "all methods but RPBE": {"on_each_member's_sign": {"agree": 3, "disagree": 1}, "on_each_pair's_order": {"agree": 5, "disagree": 1}}, "all methods": {"on_each_member's_sign": {"agree": 3, "disagree": 1}, "on_each_pair's_order": {"agree": 5, "disagree": 1}}, "HSE06-D3(BJ) against r²SCAN+rVV10": {"on_each_member's_sign": {"agree": 3, "disagree": 0, "too_close_to_tell": 1}, "on_each_pair's_order": {"agree": 6, "disagree": 0}, "mean_difference": 0.045, "mean_absolute_difference_as_percent_of_the_mean_size": 44.4, "mean_absolute_difference_in_changes_between_members_as_percent_of_their_mean_size": 84.0}, "rev-vdW-DF2 against r²SCAN+rVV10": {"on_each_member's_sign": {"agree": 3, "disagree": 0, "too_close_to_tell": 1}, "on_each_pair's_order": {"agree": 5, "disagree": 1}, "mean_difference": -0.33, "mean_absolute_difference_as_percent_of_the_mean_size": 66.7, "mean_absolute_difference_in_changes_between_members_as_percent_of_their_mean_size": 61.6}, "RPBE against r²SCAN+rVV10": {"on_each_member's_sign": {"agree": 3, "disagree": 0, "too_close_to_tell": 1}, "on_each_pair's_order": {"agree": 6, "disagree": 0}, "mean_difference": -0.943, "mean_absolute_difference_as_percent_of_the_mean_size": 190.4, "mean_absolute_difference_in_changes_between_members_as_percent_of_their_mean_size": 62.0}}}]}